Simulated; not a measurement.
{"reaction": "SiHCl3 + HN(CH3)2 → SiCl3N(CH3)2 + H2", "what": "Protolysis in the gas: the N(CH3)2 of HN(CH3)2 takes the place of H on Si, and that leaves with its H.", "about": "One reaction of two uncharged molecules in the gas. The first is a precursor for atomic layer or chemical vapour deposition, a fragment of one or the product of its earlier exchanges, and the other a co-reactant, etchant, by-product or radical that it may meet. Such reactions run where doses overlap, and are only analogues of those on a surface. The reaction was listed by rule, so the same pair may react faster in another way, and its molecules may never have been made. Each is taken as a monomer, though some, such as BH3 and many of Al's, dimerise. Formulas show which atoms are joined, and no multiple bonds.", "method": {"program": "PySCF 2.15.1, in Gaussian basis sets with density fitting. Elements beyond Kr have scalar-relativistic core potentials, and lighter ones no relativity.", "search": "The learned potential OrbMol-v2 searched each molecule's shapes, conformers and spins. It sought the path from random guesses with the bonds half made, and by drawing the free molecules together, and followed each saddle down on both sides. Isomers of one complex are taken to interconvert freely.", "structures": "The lowest few forms of each molecule and the lowest path's saddles were relaxed in ωB97X-D3(BJ), in def2-TZVP with def2-SVP on C and H. So were that path's intermediates, and the reactants' complex and the deepest one where the potential binds them by over 34 kJ/mol, in one whole spin. That functional also gave the harmonic vibrations (by finite differences), the dipoles, the Mayer bond orders and the Hirshfeld charges, whose free atoms are spherical, spin-restricted Hartree–Fock ones.", "energies": "Single points on those structures in def2-TZVPD, with no counterpoise correction. ωB97M-V is the main method, and each molecule has the spin that is lowest in it. Open shells are unrestricted, and so is a singlet saddle, pair's complex or molecule with a partly filled d shell, where ωB97X-D3(BJ) finds that lower. Those states were tested for stability only in that functional, from which the others start. The d⁰ molecules of Cr, Ru and Os were tested too, unless a doubt says otherwise, but are taken as open shells only where all four functionals prefer that by 8 kJ/mol or more, since exact exchange favours it. Other singlet molecules are restricted and untested. r²SCAN has no exact exchange, and usually puts barriers too low. Spin–orbit coupling is left out, but for the levels of free O, OH and halogen atoms, which are from separate first-order PBE0 runs in our DFT code.", "CCSD(T)": "On restricted Hartree–Fock orbitals with a frozen core, in def2-TZVPP, plus MP2's change on going to def2-QZVPP. It isn't extrapolated to a complete basis. Transition metals' outer s and p shells, and the d shells of Ga to Br and In to I, are correlated in these valence bases with no counterpoise correction, which overbinds their saddles and complexes (by up to 26 kJ/mol, or 39%, in a few tests in MP2).", "thermal_terms": "Ideal gases at 1 bar, of rigid rotors with unscaled harmonic vibrations, each in one conformer. The entropy of modes under about 100 cm⁻¹ is damped by Grimme's formula. All the methods share these terms.", "rates": "Transition-state theory from the free reactants over each saddle, with Eckart's tunnelling. That is in series with their meeting, as hard spheres 5 Å across, and with the products' parting, by detailed balance with such a meeting (or for a single product, with its falling apart at kT/h). They're forward rates, in the limit of high pressure, with any complex in a steady state. An error of 10 kJ/mol changes one eightfold at 300 °C. The shared entropies' error can be tenfold too, and isn't in the spread."}, "known_errors": ["Against measurements on small molecules, ωB97M-V missed three of our five marks. Its reaction enthalpies are off by 7 kJ/mol on average (8%) in 27 cases with no transition metal, which passed, and by 20 (24%) in 14 with one, which missed. Its 16 rates of abstraction are off threefold on average, which passed. Its 12 other rates are off twentyfold, and their changes between like cases by 106%, which missed. The worst are its only two of transition metals: Ti(NMe2)4 with NH3 is ten million times too slow, for no known reason, and Fe(CO)4 with H2, which changes spin, 20,000 times too fast. Its 20 activation energies are off by 7 kJ/mol (42%), which missed. In that order CCSD(T), which lacks that Ti case, is off by 6%, 16%, elevenfold, eightfold and 21%. Four more cases have no calculated rate. Nearly all the rates are of silanes and germanes, and none is of Mo, W, Ru, Rh or Ir, nor of an exchange between centres, a silylation, an addition to an oxo or a transfer of O.", "In 47 random cases with a rate, most of them small, a separate search from other random starts gave one over ten times higher in 1 (2%), by 300,000 times, and over ten times lower in 2.", "DFT refines only the potential's lowest saddle for a stage, unless that fails. "], "molecules": {"SiHCl3": {"spin": "singlet", "reacting_bonds": ["Si–H 1.47 Å, order 0.94"], "charges_e": ["Si +0.35"], "dipole_D": 0.83, "symmetry_number": 3}, "HN(CH3)2": {"spin": "singlet", "reacting_bonds": ["H–N 1.01 Å, order 0.98"], "dipole_D": 1.07, "symmetry_number": 1}, "SiCl3N(CH3)2": {"spin": "singlet", "reacting_bonds": ["Si–N 1.68 Å, order 1.27"], "charges_e": ["Si +0.38"], "dipole_D": 2.63, "symmetry_number": 1}, "H2": {"spin": "singlet", "reacting_bonds": ["H–H 0.76 Å, order 1.00"], "dipole_D": 0.0, "symmetry_number": 2}}, "reaction_enthalpy_at_298_K_kJ_mol": {"ωB97M-V": -68.0, "PW6B95-D3(BJ)": -65.5, "PBE0-D3(BJ)": -63.1, "r²SCAN-D4": -68.9, "CCSD(T)": -67.6, "range": "5.8 kJ/mol, 9% of their mean size", "signs": "agree"}, "of_which_zero_point_kJ_mol": -20.8, "reaction_entropy_at_298_K_J_mol_K": -40.5, "ωB97M-V_reaction_free_energy_at_1_bar_kJ_mol": {"100 °C": -52.5, "200 °C": -48.2, "300 °C": -44.3, "400 °C": -40.7}, "paths": [{"whole_spin": "singlet", "tries": 128, "path": "The lowest found. A lower one may exist.", "stages": [{"saddle_between": "the reactants' complex and the products' complex, by descents on the potential, whose saddle is like this one", "imaginary_mode_cm-1": "1484i", "enthalpy_over_the_free_reactants_at_298_K_kJ_mol": {"ωB97M-V": 120.2, "PW6B95-D3(BJ)": 120.7, "PBE0-D3(BJ)": 107.3, "r²SCAN-D4": 105.3, "CCSD(T)": 126.9, "range": "21.6 kJ/mol, 19% of their mean size", "signs": "agree"}, "of_which_zero_point_kJ_mol": -8.1, "entropy_at_298_K_J_mol_K": -168.9, "parting": ["Si–H 1.82 Å, order 0.49", "H–N 1.30 Å, order 0.36"], "forming": ["Si–N 1.83 Å, order 0.85", "H–H 1.04 Å, order 0.46"], "other_bonds_between_the_two": ["Si–H 1.86 Å, order 0.21"], "charge_on_the_first_reactants_atoms_e": -0.17, "structure_Å": "Cl 0.00 0.00 0.00; Si -0.02 2.03 -0.25; H 1.55 1.79 -1.14; Cl -1.95 2.39 0.50; Cl 1.05 3.22 1.02; C -1.02 1.90 -2.82; H -0.96 2.31 -3.84; H -2.07 1.83 -2.52; H -0.58 0.90 -2.82; N -0.27 2.77 -1.90; H 0.96 2.37 -1.79; C -0.68 4.18 -1.96; H -1.74 4.28 -1.68; H -0.53 4.56 -2.98; H -0.08 4.77 -1.27"}], "lowest_complexes_found": [{"what": "the reactants' complex", "enthalpy_over_the_free_reactants_at_298_K_kJ_mol": {"ωB97M-V": -30.3, "PW6B95-D3(BJ)": -27.7, "PBE0-D3(BJ)": -31.2, "r²SCAN-D4": -28.1, "range": "3.5 kJ/mol, 12% of their mean size", "signs": "agree"}, "entropy_at_298_K_J_mol_K": -165.4, "parting": ["Si–H 1.47 Å, order 0.92", "H–N 1.02 Å, order 0.94"], "forming": ["Si–N 2.17 Å, order 0.49", "H–H 2.49 Å, order 0.00"], "charge_on_the_first_reactants_atoms_e": -0.25}]}], "rates": {"°C": [100, 200, 300, 400], "log10_rate_constant_cm3_per_molecule_and_s": {"ωB97M-V": [-31.3, -28.0, -25.7, -24.0], "PW6B95-D3(BJ)": [-31.4, -28.0, -25.7, -24.1], "PBE0-D3(BJ)": [-29.5, -26.6, -24.5, -23.0], "r²SCAN-D4": [-29.2, -26.3, -24.3, -22.9], "CCSD(T)": [-32.2, -28.7, -26.3, -24.6], "range": [3.0, 2.4, 2.0, 1.7]}, "ωB97M-V_log10_chance_per_collision": [-21.9, -18.6, -16.4, -14.7], "ωB97M-V_limited_at_300_°C_by": "a saddle", "ωB97M-V_tunnelling_factor_at_the_highest_saddle": [6.6, 2.8, 1.9, 1.6]}, "run_times": ["search over shapes, conformers and spins, with the learned potential OrbMol-v2, 4 runs (2 to 13 atoms): 12 to 25 s each on 4 vCPUs (AMD EPYC, Intel Xeon).", "ωB97X-D3(BJ) relaxations and vibrations, and single points in four functionals, in PySCF, 2 runs (5 to 13 atoms): 83 to 510 s each on 8 vCPUs (AMD EPYC, Intel Xeon).", "ωB97X-D3(BJ) relaxations and vibrations, and single points in four functionals, in PySCF, 2 runs (2 to 10 atoms): 8 to 95 s each on 4 vCPUs (AMD EPYC).", "search for a reaction's path, with the learned potential OrbMol-v2, 2 runs (15 atoms): 258 to 279 s each on 16 vCPUs (AMD EPYC).", "ωB97X-D3(BJ) saddle search and vibrations, and single points in four functionals, in PySCF (15 atoms): 519 s on 8 vCPUs (AMD EPYC).", "ωB97X-D3(BJ) relaxation of a complex, its vibrations, and single points in four functionals, in PySCF (15 atoms): 1,031 s on 8 vCPUs (Intel Xeon).", "CCSD(T) in a triple-zeta basis, and MP2 in that and a quadruple-zeta one, in PySCF, 2 runs (13 to 15 atoms): 1,165 to 1,337 s each on 16 vCPUs (AMD EPYC).", "CCSD(T) in a triple-zeta basis, and MP2 in that and a quadruple-zeta one, in PySCF, 3 runs (2 to 10 atoms): 4 to 143 s each on 4 vCPUs (AMD EPYC)."]}